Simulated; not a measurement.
{"formula": "La4CuAl3", "space_group": "P4/mmm", "property": "plasma frequency and Fermi velocity", "method": {"name": "r²SCAN", "program": "The DFT code and BoltzTraP2 26.3.1", "known_error": "In our tests on 28 metals, its plasma frequencies missed the measured ones by 13% in the median and were mostly too high, most of all in the magnets Fe and FeSn, at 1.7 and 2.6 times the measured."}, "notes": ["BoltzTraP2 interpolated the bands from 255 irreducible k-points. The sums over the Fermi surface are at 300 K, without spin–orbit coupling. The plasma frequency is Drude's, unscreened. All electrons are taken to have one mean free path λ, which isn't calculated. Correlations that make electrons heavier are left out."], "values": {"plasma_frequency_eV": 3.4, "rms_fermi_velocity_1e5_m_per_s": 4.57, "resistivity_times_mean_free_path_1e-16_ohm_m2": 22.2, "lowest_plasma_frequency_eV": 3.31, "highest_plasma_frequency_eV": 3.58, "resistivity_times_mean_free_path_along_best_axis_1e-16_ohm_m2": 21.7, "resistivity_times_mean_free_path_along_worst_axis_1e-16_ohm_m2": 23.2}, "structure": {"cell": {"a": 3.661, "c": 15.995}, "sites": [["La", "2g", 0, 0, 0.1159], ["La", "2g", 0, 0, 0.3713], ["Cu", "1c", 0.5, 0.5, 0], ["Al", "1d", 0.5, 0.5, 0.5], ["Al", "2h", 0.5, 0.5, 0.241]], "relaxed_in": "r²SCAN", "starting_structure": "a guess, made by putting other elements into a known structure and scaling its cell"}, "ground_state": {"method": "r²SCAN", "program": "dft", "energy_above_hull_meV_per_atom": 88, "magnetic_order": "none"}, "notes_on_the_results": {"notes": ["The plasma frequency is 3.31 eV in the ab plane and 3.58 along c, with a root mean square of 3.40. On their own k-mesh, these sums have 0.57 states per eV and atom at the Fermi level.", "The resistivity times λ is 21.7 × 10⁻¹⁶ Ω m² in the ab plane and 23.2 along c, with a harmonic mean of 22.2."]}, "run_times": {"this_property": ["r²SCAN single point with band energies (8 atoms, 256 k-points, bands at 45 k-points): 30 s on 4 vCPUs (Intel Xeon).", "r²SCAN single point with band energies, 4 runs (8 atoms, 256 k-points): from 13 s to 19 s (both of those: bands at 320 k-points) on 16 vCPUs (Intel Xeon), summing to 61 s.", "BoltzTraP2, band interpolation and Boltzmann transport, 3 runs (8 atoms): from 5 s (8 bands, 45 irreducible k-points) to 6 s (9 bands, 255 irreducible k-points) on 4 vCPUs (AMD EPYC), summing to 17 s.", "Together these used 19 vCPU-minutes."]}}